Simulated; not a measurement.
{"formula": "NaAtO3", "space_group": "Pnma", "property": "effective masses", "method": {"name": "r²SCAN without spin–orbit coupling or phonons, as the bare bands' conductivity masses, averaged over each edge's carriers at 300 K", "program": "The DFT code and BoltzTraP2 26.3.1"}, "notes": ["A carrier's mass is the harmonic mean over directions.", "The distance to the next band is the least at one k-point, among the states within 0.1 eV of the edge.", "Spin–orbit coupling on its heavy atoms can change the masses markedly.", "Coordinates of k are in the reciprocal axes of the conventional cell.", "The remaining notes are on the crystal's structure and ground state.", "Nearly all the compounds of At from which the hull is built are copies of like elements' compounds, so a missing competing phase is likelier than usual.", "Spin–orbit coupling, left out unless a result names it, is strong in At. In our r²SCAN tests it raised four astatides' formation energies by 0.2 eV per At atom, lowered KAtF₄'s by as much, and narrowed the astatides' gaps by up to 0.9 eV.", "The gap in r²SCAN is typically 20 to 30% too narrow, by our tests.", "With spin–orbit coupling a gap in r²SCAN is usually too narrow, so it needn't be nearer the real one than the gap without."], "caution": "Some of these results are doubtful; see the notes after them.", "values": {"electron_mass_mₑ": 1.4, "electron_masses_by_direction_mₑ": {"along b": 1.0, "along a": 1.6, "along c": 2.0}, "electron_density_of_states_mass_mₑ": 4.1, "effective_density_of_conduction_states_at_300_K_per_cm3": 2.1e+20, "conduction_bottom_at": "near k = (0, 0.44, 0.24)", "distance_to_the_next_conduction_band_eV": 0.0, "hole_mass_mₑ": 4.9, "hole_masses_by_direction_mₑ": {"along b": 2.7, "along a": 7.7, "along c": 8.8}, "hole_density_of_states_mass_mₑ": 5.2, "effective_density_of_valence_states_at_300_K_per_cm3": 2.9e+20, "valence_top_at": "Γ", "distance_to_the_next_valence_band_eV": 0.03}, "structure": {"cell": {"a": 6.336, "b": 7.615, "c": 5.858}, "sites": [["Na", "4a", 0, 0, 0], ["At", "4c", 0.0218, 0.25, 0.4992], ["O", "4c", 0.4011, 0.25, 0.6996], ["O", "8d", 0.1577, 0.5699, 0.6411]], "relaxed_in": "r²SCAN", "starting_structure": "a guess, made by putting other elements into another crystal's structure, with its cell estimated from like compounds, by learned potentials and a fit to DFT's volumes"}, "ground_state": {"method": "r²SCAN", "program": "dft", "energy_above_hull_meV_per_atom": 0, "magnetic_order": "none"}, "notes_on_the_results": {"notes": ["The conduction band comes within 0.02 eV of its bottom at Γ too.", "HSE06 puts the conduction bottom at Γ, so the electrons' masses may differ from these.", "HSE06 puts the valence top at zone-boundary point k = (0, 0.5, 0), so the holes' masses may differ from these."], "on_the_method": {"known_error": "We have no test on bands as narrow as its holes', whose masses depend strongly on the functional, and whose real carriers often hop as small polarons."}}, "run_times": {"this_property": ["r²SCAN single point with band energies, 6 runs (20 atoms, 36 k-points): from 14 s (bands at 45 k-points) to 57 s (bands at 320 k-points) on 16 vCPUs, summing to 3.6 min.", "r²SCAN single point with band energies (20 atoms, 36 k-points, bands at 1 k-point): 8 s on 4 vCPUs (AMD EPYC).", "BoltzTraP2, band interpolation and Boltzmann transport (20 atoms, 10 bands, 779 irreducible k-points): 19 s on 4 vCPUs (AMD EPYC).", "Together these used 59 vCPU-minutes."]}}